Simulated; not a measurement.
{"title": "Diffusion of Ir through ordered Ti₂CN, as an interstitial", "series": ["Guests in ordered Ti₂CN, between the sites", "Ir in conducting nitrides, between the sites"], "method": "Plane-wave PAW DFT in our DFT code, in a neutral periodic cell of the ideal crystal, of fixed size, at 0 K, with no zero-point energy or spin–orbit coupling. The learned potential PET-OMat-S 1.0 proposed starting structures, and gives none of the values. r²SCAN relaxed them with quicker settings: a 2×2×2 k-mesh, a smearing of 0.2 eV, coarser grids, larger cores for a host's late metals, and plane waves that fade out around 390 eV. r²SCAN's energies are single points at those structures, on a 6×6×6 mesh (interpolated from a coarser one) with that cutoff at 570 eV and a search for lower electronic and magnetic states, and are extrapolated from a smearing of 0.1 eV to none. PBEsol, RPBE and optB86b-vdW gave single points on the coarse mesh, with spin only where r²SCAN has moments and with those structures stretched to each one's own lattice, and take r²SCAN's correction for the mesh.", "search": "The potential found 16 forms and tried 73 paths between them. r²SCAN then made 22 relaxations, screened the saddles that could matter by single points, and made 9 climbing-image elastic bands, from bent starts. No saddle's vibrations were calculated. The search lets the guest push out a host atom that stays near, but adds no other defect to the ideal crystal. This is diffusion through the perfect lattice, while in a real film grain boundaries are often much faster.", "definitions": "The migration barrier is the highest saddle of the lowest path found on which the guest can travel without end, over the defect's lowest form. The highest saddle over the guest's own element is the solution energy plus the barrier. The guest comes from face-centred cubic Ir. The host's formation energy takes its carbon from diamond. A relaxation volume is by how much the defect would swell the crystal at a fixed shape (which the bulk modulus also assumes), and directions are on the conventional cell's three axes.", "known_errors": "Interstitials' barriers in compounds haven't been checked against measurements. In tests, a final mesh 1.6 times as dense moved 9 barriers by 0.01 eV on average (0.4% of their size, and 0.03 eV at most), and 21 vacancies' formation energies by 0.03 eV on average (1.4% of their size, and 0.13 eV at most). Cells of twice the size moved 14 barriers by 0.09 eV on average (3.0% of their size, and 0.39 eV at most), and 12 vacancies' formation energies by 0.07 eV on average (2.3% of their size, and 0.29 eV at most). VASP in our DFT code's place moved 7 barriers by 0.01 eV on average (0.3% of their size, and 0.02 eV at most), and 4 vacancies' formation energies by 0.01 eV on average (0.3% of their size, and 0.02 eV at most). The search can miss a lower path or form. Of 53 routes that a test searched again, twice as hard and with other potentials, 4 ended with a saddle or a resting form over 0.1 eV lower, and 2 with one that much higher, by up to 23% of the barrier. ", "host": {"name": "ordered Ti₂CN", "structure": "rock salt with C and N in the γ-LiFeO₂ order, as a model of the random alloy", "space_group": "I4_1/amd (141)", "r²SCAN lattice constants, Å": [4.272, 4.272, 8.582], "r²SCAN bulk modulus, GPa": 280, "supercell": "128 sites, at least 12.08 Å from their images", "formation energy, eV per atom": {"r²SCAN": -1.54, "PBEsol": -1.47, "RPBE": -1.24, "optB86b-vdW": -1.49}, "r²SCAN mean Bader charges, e": {"Ti": 1.83, "C": -1.9, "N": -1.76}}, "values": {"migration barrier, eV": {"r²SCAN": 0.67, "PBEsol": 0.76, "RPBE": 0.67, "optB86b-vdW": 0.72}, "solution energy, eV": {"r²SCAN": 9.65, "PBEsol": 9.75, "RPBE": 9.03, "optB86b-vdW": 9.59}, "highest saddle over the guest's own element, eV": {"r²SCAN": 10.32, "PBEsol": 10.5, "RPBE": 9.7, "optB86b-vdW": 10.3}, "directions": "That barrier is for travel along [1 0 0] or any equivalent.", "migration barrier in all three dimensions, eV": {"r²SCAN": 1.1, "PBEsol": 1.09, "RPBE": 1.09, "optB86b-vdW": 1.05}, "agreement": "r²SCAN, PBEsol, RPBE and optB86b-vdW put the migration barrier from 0.67 to 0.76 eV, a spread of 13% of r²SCAN's value."}, "rates": {"about": "Each is log₁₀ of a rate in s⁻¹, as ν exp(−E/kT) with that functional's energy. ν is 4.1 THz, the frequency in a sine-shaped well of the limiting hop's r²SCAN height, length and mass. That leaves out the entropy and the number of equivalent hops, which can add two or more decades, and an error of 0.1 eV is 0.75 decades at 400 °C.", "one interstitial's passages over the highest saddle": {"100 °C": {"r²SCAN": 3.5, "PBEsol": 2.4, "RPBE": 3.5, "optB86b-vdW": 3.0}, "400 °C": {"r²SCAN": 7.6, "PBEsol": 7.0, "RPBE": 7.6, "optB86b-vdW": 7.3}, "800 °C": {"r²SCAN": 9.4, "PBEsol": 9.1, "RPBE": 9.5, "optB86b-vdW": 9.3}}}, "the lowest form, in r²SCAN": {"form": "The guest lies off the sites, 1.15 Å from the nearest. Empty or shared site: Ti (1.2 Å from the guest). An atom of Ti (2.1 Å from the guest) lies off the sites, 1.89 Å from an atom of N.", "guest's nearest atoms' distances, Å": {"N": [1.94], "C": [1.94, 1.99], "Ti": [2.11, 2.4, 2.44, 2.49]}, "guest's Bader charge, e": -0.1, "guest's Bader volume, Å³": 14.3, "guest's moment, μB": 0.0, "relaxation volume, Å³": 27.0, "atoms around the guest (x y z from it, Å)": "N 0.63 -1.66 0.77; C 0.57 0.78 -1.69; C -1.70 0.78 0.68; Ti 0.99 1.37 1.27; Ti 0.68 -1.54 -1.71; Ti -1.76 -1.50 0.78; Ti -1.69 0.86 -1.61; N -1.60 -1.43 -1.52; C 2.83 0.82 0.74; Ti 2.68 -1.37 0.72; Ti 2.69 0.77 -1.42; N 0.59 0.78 3.02; Ti 0.56 -1.39 2.85; N 0.59 3.12 0.68; Ti 0.57 2.90 -1.50; Ti -1.60 0.77 2.81; N 2.70 -1.39 -1.49; Ti -1.59 2.92 0.71"}, "the highest saddle, in r²SCAN": {"on a hop in which": "the guest moves 1.01 Å", "guest's nearest atoms' distances, Å": {"N": [1.96, 2.13], "C": [1.99, 2.21], "Ti": [2.17, 2.29, 2.33, 2.45]}, "guest's Bader charge, e": -0.07, "guest's Bader volume, Å³": 13.7, "guest's moment, μB": 0.0, "relaxation volume, Å³": 28.3, "atoms around the guest (x y z from it, Å)": "N 1.07 1.40 0.85; C -1.42 -1.17 0.76; N 0.92 -1.18 -1.52; Ti 1.16 -1.52 1.04; C -1.30 1.09 -1.41; Ti -1.62 1.29 0.96; Ti 1.02 1.32 -1.63; Ti -1.47 -1.20 -1.55; Ti 0.87 1.07 2.88; C 0.90 -1.11 2.97; Ti 3.03 1.08 0.73; Ti -1.29 -1.10 2.85; C 3.08 -1.09 0.77; N -1.30 1.08 2.92; Ti 3.00 -1.09 -1.38"}, "path": {"about": "Energies here are r²SCAN's with the quicker settings, over form A, which is the lowest with the final ones. These hops can be repeated without end, and each round advances the guest by 2.14 Å along [1 0 0] on average.", "forms": {"A": {"energy, eV": 0.0, "form": "The guest lies off the sites, 1.15 Å from the nearest. Empty or shared site: Ti (1.2 Å from the guest). An atom of Ti (2.1 Å from the guest) lies off the sites, 1.89 Å from an atom of N."}, "B": {"energy, eV": 0.54, "form": "The guest lies off the sites, 1.59 Å from the nearest."}}, "hops": [{"from": "A", "to": "B", "in which": "the guest moves 1.01 Å", "top, eV": 0.68}, {"from": "B", "to": "A", "in which": "the guest moves 1.01 Å", "top, eV": 0.68}, {"from": "A", "to": "A", "in which": "the guest moves 1.14 Å", "top, eV": 0.31}]}, "run_times": ["r²SCAN relaxation of the perfect supercell, in our DFT code (128 atoms): 63 s on 16 vCPUs (AMD EPYC).", "r²SCAN single points at the full cutoff, on the fine mesh with a search for lower electronic states, and on the coarse mesh, in our DFT code, 5 runs (128 to 129 atoms): 40 to 52 s each on one H100.", "single points in PBEsol, RPBE, optB86b-vdW, in our DFT code, 2 runs (128 to 129 atoms): 10 to 25 s each on one H100.", "relaxations of a reference crystal or molecule in each functional, in our DFT code, 10 runs (1 to 8 atoms): 7 to 167 s each on 8 vCPUs (AMD EPYC).", "a search for forms and paths with the learned potential PET-OMat-S 1.0, which only proposes structures (129 atoms): 1,391 s on 8 vCPUs (AMD EPYC).", "a stretch of the search for the lowest path, which is many r²SCAN relaxations and elastic bands, in our DFT code (129 atoms): 329 s on one H100."]}